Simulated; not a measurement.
{"formula": "Ti5Pt3O", "space_group": "P6_3/mcm", "property": "Bader charges", "method": {"name": "r²SCAN, with Bader's analysis of the density", "program": "our DFT code", "known_error": "In our tests on over 100 crystals, our DFT code's and VASP's mean charges of an element differed by 0.01 e in the median, and by about 0.3 e at most, in perchlorates, where our DFT code's match a calculation with all the electrons."}, "notes": ["Sites are numbered by element in the order of the structure's list, and are given only where an element's atoms differ by 0.05 e or more.", "A Bader charge is not an oxidation state: in a salt it's usually smaller, and in an alloy it also counts how the atoms share the space.", "Our own script averages the atoms' charges, and gives any maximum of the density on a bond between two like atoms of a non-metal or metalloid to those atoms.", "Electrons between the atoms, as in an electride, count as an atom's unless the density has a maximum there.", "The values leave out spin–orbit coupling."], "structure": {"cell": {"a": 7.748, "c": 4.986}, "sites": [["Ti", "4d", "1/3", "2/3", 0], ["Ti", "6g", 0.2322, 0, 0.25], ["Pt", "6g", 0.596, 0, 0.25], ["O", "2b", 0, 0, 0]], "relaxed_in": "r²SCAN", "starting_structure": "a guess, made by putting other elements into another crystal's structure, and relaxing or resizing it with learned potentials"}, "values": {"mean_charges_e": {"Ti": 1.51, "Pt": -2.04, "O": -1.39}, "charges_of_unlike_sites_e": {"Ti1": 1.32, "Ti2": 1.63}, "mean_basin_volumes_Å3": {"Ti": 9.5, "Pt": 24.0, "O": 10.1}}, "ground_state": {"method": "r²SCAN", "program": "our DFT code", "energy_above_hull_meV_per_atom": 0, "magnetic_order": "none"}, "run_times": {"this_property": ["Our DFT code, r²SCAN single point with Bader charges (18 atoms, 490 k-points): 11 s on 16 vCPUs (AMD EPYC)."]}}